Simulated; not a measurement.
{"formula": "Gd4Zr3O12", "space_group": "P-1", "property": "altermagnetism and spin splitting", "method": {"name": "r²SCAN", "program": "dft", "known_error": "Its classing of a given order agreed with a second analysis for all 137 antiferromagnets in our tests, so it is as sure as the calculated order and structure."}, "notes": ["These values belong to the calculated collinear order, which may well not be the real one, and another order would have others.", "The remaining notes are on the crystal's structure and ground state.", "The gap in r²SCAN is typically 20 to 30% too narrow, by our tests.", "r²SCAN can choose the wrong magnetic order, or give one to a crystal that really has none."], "caution": "The crystal's structure or ground state is in some doubt; see the notes after the results.", "structure": {"cell": {"a": 6.37, "b": 6.435, "c": 6.637, "alpha": 99.89, "beta": 98.14, "gamma": 99.83}, "sites": [["Gd", "2i", 0.3004, 0.1345, 0.6091], ["Gd", "2i", 0.3849, 0.6998, 0.8666], ["Zr", "1a", 0, 0, 0], ["Zr", "2i", 0.1525, 0.601, 0.3321], ["O", "2i", 0.0152, 0.6806, 0.8765], ["O", "2i", 0.0785, 0.9068, 0.2992], ["O", "2i", 0.1688, 0.4316, 0.5743], ["O", "2i", 0.312, 0.0637, 0.9406], ["O", "2i", 0.4078, 0.8094, 0.5629], ["O", "2i", 0.4126, 0.5842, 0.1814]], "relaxed_in": "r²SCAN", "starting_structure": "a guess, made by putting other elements into another crystal's structure, and relaxing or resizing it with learned potentials"}, "values": {"is_altermagnet": false, "largest_spin_moment_within_a_sphere_μB": 6.84}, "ground_state": {"method": "r²SCAN", "program": "dft", "energy_above_hull_meV_per_atom": 0, "magnetic_order": "antiferromagnetic", "kind_of_order_is_decided_in_this_method": false}, "notes_on_the_results": {"notes": ["In the calculated order, spins are opposed in all of the Gd1–Gd2 pairs at 3.60 Å and in all of the Gd1–Gd1 pairs at 3.64 Å. An element's sites are numbered as they come in the structure. The real crystal's pattern can be another.", "It isn't an altermagnet, since a translation takes one spin's atoms to the other's, which makes the two spins' bands the same at every k-point. None of the orders that were searched is one.", "The remaining notes are on the crystal's structure and ground state.", "Learned potentials relaxed some other structures of this formula and put them higher, and DFT didn't calculate them, so one may still be lower.", "The magnetic order is undecided, since the lowest states are too close to rank with confidence."]}}